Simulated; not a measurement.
{"property": "how strain changes a point defect's energies", "host": "rock-salt MgO", "formula": "MgO", "defect": "Na on a site of Mg paired with a vacancy of O", "symbol": "Na_Mg–v_O", "method": "Plane-wave PAW DFT, in a supercell of 160 sites with one k-point away from Γ, Gaussian smearing of 0.01 eV and no symmetry, at 0 K and without vibrations, dispersion or spin–orbit coupling. Each charge starts from its own lowest site, structure and spin, which a search of many sites, rebonded shapes and random moves had found in r²SCAN and HSE06, without strain and with an older build. HSE06 relaxed the atoms to 0.005 eV/Å without strain, and to 0.01 at each strain of the series. DD-r²SCAN and r²SCAN each moved the atoms again, without strain. Each method has its own lattice and elastic constants, and its cutoff's middle is 510 eV in HSE06, 570 eV in DD-r²SCAN and 570 eV in r²SCAN. DD-r²SCAN is a dielectric-dependent global hybrid on r²SCAN, whose 33.3% of exact exchange is the inverse of r²SCAN's optical permittivity. G₀W₀ gives only the slope of the host's gap, on r²SCAN's orbitals and lattice and among 6×6×6 k-points. Each relaxed cell was searched for lower electronic states, with an open shell's net spin held. A strained one starts from the unstrained structure and magnetic order, so another form may come lower under strain. Dipoles come from the stress less the perfect supercell's, averaged over the defect's own symmetry. Charged formation energies have Kumagai and Oba's correction, with r²SCAN's static permittivity and its slope in the strain. Their dipoles take the band edge's own slope, in place of the program's estimated offset.", "known_error": "Against measurements, and as a share of their mean size, HSE06 missed the volumes of 12 dopants in Si, Ge, GaAs and diamond by 20% on average, the pressure shifts of 16 levels in Si, Ge, GaAs and InP by 19%, and the traceless dipoles of 6 defects in Si and diamond by 26%, with every clear sign right. Most of those levels' shifts are largely the band's own. No other host was checked, and so no oxide or nitride.", "definitions": "Strain and stress are positive in tension. The conventional cell's a lies along x and its b in the plane of x and y, and tensors are listed as xx, yy, zz, yz, xz and xy. The elastic dipole is minus the formation energy's slope in the strain, with the atoms' chemical potentials fixed. The relaxation volume is that energy's slope in the pressure, where 1 Å³ is 6.24 meV/GPa. It's the crystal's change of volume at a fixed number of sites. An atom's listed neighbours are only its nearest, and may leave out bonds that are over about a tenth longer. So these volumes and the series leave out the new site that a vacancy's atom may take elsewhere, which its formation volume and enthalpy would include. A charged defect's values depend on where its electrons go, and have the Fermi level tied to the valence band's top unless they name the conduction band. Where a strain splits either edge, dipoles and slopes take its mean, while the series takes the highest valence state and the lowest conduction one. Under biaxial strain the crystal is a film on the named plane with a free face, and under uniaxial stress a bar along the named direction with free sides, both by linear elasticity. Slopes are for the printed orientation under each equivalent plane or direction. The series takes at each sign the one that lowers the energy most, as if the defect could turn. Each charge is oriented and turned by itself, so the difference of two charges' printed slopes needn't be a level's.", "notes": ["All the methods share a supercell and k-point that needn't have the host's symmetry. Where an unpaired electron has nearly equal orbitals to choose from, that can pick one or turn the dipole."], "host_crystal": {"space_group": "Fm-3m", "a_b_c_Å": {"HSE06": [4.202, 4.202, 4.202], "DD-r²SCAN": [4.166, 4.166, 4.166], "r²SCAN": [4.204, 4.204, 4.204]}, "volume_per_atom_Å3": {"HSE06": 9.27, "DD-r²SCAN": 9.04, "r²SCAN": 9.29}, "bulk_modulus_GPa": {"HSE06": 167, "DD-r²SCAN": 181, "r²SCAN": 167}, "elastic_constants_in_HSE06_GPa": {"C11": 306, "C12": 97, "C44": 155}, "band_gap_eV": {"HSE06": 6.55, "DD-r²SCAN": 8.94, "r²SCAN": 5.69}, "gap_under_pressure_meV_per_GPa": {"HSE06": 64.5, "DD-r²SCAN": 64.7, "r²SCAN": 61.2, "G₀W₀": 73.0}, "dipole_to_add_per_unit_charge_for_the_conduction_band_in_HSE06_eV": [10.8, 10.8, 10.8, 0.0, 0.0, 0.0]}, "states": [{"charge": 1, "net_spin_μB": 0, "structure_in_HSE06": {"point_group_within_0.1_Å": "4mm", "in_words": "One Na has 5 O at 2.17 to 2.21 Å, 8 Mg at 2.92 to 2.96 Å and 4 Mg at 3.13 to 3.14 Å, and lies on a site of Mg, which in the perfect crystal has 6 neighbours at a mean 2.10 Å. A site of O, which in the perfect crystal has 6 neighbours at a mean 2.10 Å, is empty, with 1 Na at 2.13 Å and 5 Mg at 2.29 to 2.33 Å from its middle.", "nearest_atoms_Å": ["Na -1.06 0.00 0.00", "O -3.24 0.00 0.00", "O -0.98 0.00 -2.20", "O -0.98 0.00 2.20", "O -0.99 -2.20 0.00", "O -0.99 2.20 0.00", "Mg 3.35 0.00 0.00", "Mg 1.04 0.00 -2.32", "Mg 1.04 0.00 2.32", "Mg 1.04 2.33 0.00", "Mg 1.04 -2.33 0.00", "Mg -3.12 0.00 2.08", "Mg -3.12 2.08 0.00", "Mg -3.12 -2.08 0.00", "Mg -3.12 0.00 -2.08", "Mg -1.03 2.09 2.09", "Mg -1.03 -2.09 -2.09", "Mg -1.03 2.09 -2.09", "Mg -1.03 -2.09 2.09"]}, "Bader_charges_and_volumes_in_HSE06": "Na +0.83 e and 7.1 Å³; the perfect host's Mg +1.74 e and 4.5 Å³; the perfect host's O -1.74 e and 14.1 Å³", "elastic_dipole_eV": {"HSE06": [5.3, 10.0, 10.0, 0.0, 0.0, 0.0], "DD-r²SCAN": [5.4, 10.4, 10.4, 0.0, 0.0, 0.0], "r²SCAN": [5.4, 10.0, 10.0, 0.0, 0.0, 0.0]}, "relaxation_volume_Å3": {"HSE06": 8.1, "DD-r²SCAN": 7.8, "r²SCAN": 8.1}, "relaxation_volume_with_the_Fermi_level_at_the_conduction_band_Å3": {"HSE06": 18.5, "DD-r²SCAN": 18.1, "r²SCAN": 17.9}, "slopes_of_the_formation_energy": {"meV_per_%_of_biaxial_strain": {"(0 0 1), (0 1 0)": {"HSE06": -90, "DD-r²SCAN": -96, "r²SCAN": -92}, "(1 0 0)": {"HSE06": -167, "DD-r²SCAN": -176, "r²SCAN": -168}}, "meV_per_%_of_strain_under_uniaxial_stress": {"[1 1 0], [1 -1 0], [1 0 -1], [1 0 1]": {"HSE06": -43, "DD-r²SCAN": -45, "r²SCAN": -44}, "[0 1 1], [0 1 -1]": {"HSE06": -80, "DD-r²SCAN": -82, "r²SCAN": -80}}}}, {"charge": 0, "net_spin_μB": 1, "structure_in_HSE06": {"point_group_within_0.04_Å": "4mm", "in_words": "One Na has 5 O at 2.21 to 2.22 Å and 12 Mg at 2.95 to 3.03 Å, and lies on a site of Mg, which in the perfect crystal has 6 neighbours at a mean 2.10 Å. A site of O, which in the perfect crystal has 6 neighbours at a mean 2.10 Å, is empty, with 1 Na at 2.08 Å and 5 Mg at 2.18 to 2.22 Å from its middle. The largest moments, in μB, are 0.14 on Mg, 0.12 on Mg, 0.12 on Mg and 0.12 on Mg.", "nearest_atoms_Å": ["Na -1.04 0.00 0.00", "Mg 3.22 0.00 0.00", "O -1.03 0.00 -2.21", "O -1.03 0.00 2.21", "O -1.03 -2.21 0.00", "O -1.03 2.21 0.00", "Mg 1.02 2.22 0.00", "Mg 1.02 0.00 -2.22", "Mg 1.02 -2.22 0.00", "O -3.26 0.00 0.00", "Mg 1.02 0.00 2.22", "Mg -1.06 2.09 2.09", "Mg -1.06 -2.09 -2.09", "Mg -1.06 2.09 -2.09", "Mg -1.06 -2.09 2.09", "Mg -3.14 2.08 0.00", "Mg -3.14 0.00 2.08", "Mg -3.14 -2.08 0.00", "Mg -3.14 0.00 -2.08"]}, "Bader_charges_and_volumes_in_HSE06": "Na +0.82 e and 6.7 Å³", "elastic_dipole_eV": {"HSE06": [4.0, 7.6, 7.6, 0.0, 0.0, 0.0], "DD-r²SCAN": [4.0, 7.8, 7.8, 0.0, 0.0, 0.0], "r²SCAN": [3.8, 7.4, 7.4, 0.0, 0.0, 0.0]}, "relaxation_volume_Å3": {"HSE06": 6.2, "DD-r²SCAN": 5.8, "r²SCAN": 6.0}, "slopes_of_the_formation_energy": {"meV_per_%_of_biaxial_strain": {"(0 0 1), (0 1 0)": {"HSE06": -67, "DD-r²SCAN": -71, "r²SCAN": -67}, "(1 0 0)": {"HSE06": -127, "DD-r²SCAN": -133, "r²SCAN": -125}}, "meV_per_%_of_strain_under_uniaxial_stress": {"[1 1 0], [1 -1 0], [1 0 -1], [1 0 1]": {"HSE06": -32, "DD-r²SCAN": -33, "r²SCAN": -32}, "[0 1 1], [0 1 -1]": {"HSE06": -61, "DD-r²SCAN": -62, "r²SCAN": -60}}}}, {"charge": -1, "net_spin_μB": 0, "structure_in_HSE06": {"point_group_within_0.1_Å": "4mm", "in_words": "One Na has 5 O at 2.22 to 2.24 Å and 12 Mg at 2.95 to 2.97 Å, and lies on a site of Mg, which in the perfect crystal has 6 neighbours at a mean 2.10 Å. A site of O, which in the perfect crystal has 6 neighbours at a mean 2.10 Å, is empty, with 1 Na at 2.07 Å and 5 Mg at 2.07 to 2.12 Å from its middle.", "nearest_atoms_Å": ["Na -1.03 0.00 0.00", "Mg 3.11 0.00 0.00", "Mg 1.02 2.12 0.00", "Mg 1.02 0.00 -2.12", "Mg 1.02 -2.12 0.00", "Mg 1.02 0.00 2.12", "O -1.07 0.00 -2.22", "O -1.07 0.00 2.22", "O -1.07 -2.22 0.00", "O -1.07 2.22 0.00", "O -3.27 0.00 0.00", "Mg -1.06 2.08 2.08", "Mg -1.06 -2.08 -2.08", "Mg -1.06 2.08 -2.08", "Mg -1.06 -2.08 2.08", "Mg -3.15 2.08 0.00", "Mg -3.15 0.00 2.08", "Mg -3.15 -2.08 0.00", "Mg -3.15 0.00 -2.08"]}, "Bader_charges_and_volumes_in_HSE06": "Na +0.81 e and 6.6 Å³", "elastic_dipole_eV": {"HSE06": [6.4, 8.8, 8.8, 0.0, 0.0, 0.0], "DD-r²SCAN": [6.6, 9.0, 9.0, 0.0, 0.0, 0.0], "r²SCAN": [6.1, 8.5, 8.5, 0.0, 0.0, 0.0]}, "relaxation_volume_Å3": {"HSE06": 7.7, "DD-r²SCAN": 7.3, "r²SCAN": 7.4}, "relaxation_volume_with_the_Fermi_level_at_the_conduction_band_Å3": {"HSE06": -2.7, "DD-r²SCAN": -3.1, "r²SCAN": -2.4}, "slopes_of_the_formation_energy": {"meV_per_%_of_biaxial_strain": {"(0 0 1), (0 1 0)": {"HSE06": -96, "DD-r²SCAN": -102, "r²SCAN": -94}, "(1 0 0)": {"HSE06": -135, "DD-r²SCAN": -140, "r²SCAN": -131}}, "meV_per_%_of_strain_under_uniaxial_stress": {"[1 1 0], [1 -1 0], [1 0 -1], [1 0 1]": {"HSE06": -46, "DD-r²SCAN": -48, "r²SCAN": -45}, "[0 1 1], [0 1 -1]": {"HSE06": -64, "DD-r²SCAN": -66, "r²SCAN": -62}}}}], "levels": [{"transition": "(+1/0)", "above_the_valence_band_eV": {"HSE06": 3.14, "DD-r²SCAN": 4.16, "r²SCAN": 2.35}, "growth_of_its_distance_from_the_valence_band_meV_per_GPa": {"HSE06": -12, "DD-r²SCAN": -12, "r²SCAN": -13}, "growth_of_its_distance_from_the_conduction_band_meV_per_GPa": {"HSE06": 77, "DD-r²SCAN": 77, "r²SCAN": 75}}, {"transition": "(0/-1)", "above_the_valence_band_eV": {"HSE06": 4.43, "DD-r²SCAN": 5.72, "r²SCAN": 3.75}, "growth_of_its_distance_from_the_valence_band_meV_per_GPa": {"HSE06": 10, "DD-r²SCAN": 9, "r²SCAN": 9}, "growth_of_its_distance_from_the_conduction_band_meV_per_GPa": {"HSE06": 55, "DD-r²SCAN": 56, "r²SCAN": 52}}], "agreement_of_the_methods": "Each of the defect's volumes and slopes has 3 methods. Of the 21 that aren't close to zero, they agree on every sign, and their range is a median 5% of the largest size. They agree on the order of the charges' volumes.", "series_in_HSE06": {"hydrostatic_pressure": {"volume_change_%": [-1.5, 0.0, 1.5], "pressure_GPa": [2.59, 0.0, -2.42], "band_gap_eV": [6.718, 6.554, 6.395], "charge_+1": {"change_in_formation_energy_meV": [125, 0, -128], "the_same_at_the_conduction_band_meV": [289, 0, -287], "mean_distance_from_Na_to_its_5_nearest_O_Å": [2.184, 2.197, 2.21], "mean_distance_from_an_empty_site_of_O_to_its_neighbours_Å": [2.269, 2.285, 2.302]}, "charge_0": {"change_in_formation_energy_meV": [94, 0, -98], "mean_distance_from_Na_to_its_5_nearest_O_Å": [2.2, 2.213, 2.227], "mean_distance_from_an_empty_site_of_O_to_its_neighbours_Å": [2.176, 2.192, 2.208]}, "charge_-1": {"change_in_formation_energy_meV": [117, 0, -121], "mean_distance_from_Na_to_its_5_nearest_O_Å": [2.212, 2.225, 2.239], "mean_distance_from_an_empty_site_of_O_to_its_neighbours_Å": [2.088, 2.103, 2.118]}, "(+1/0)_above_the_valence_band_eV": [3.107, 3.138, 3.167], "(0/-1)_above_the_valence_band_eV": [4.45, 4.428, 4.404]}, "biaxial_strain_on_(0 0 1)_unless_another_is_named": {"strain_%": [-2.0, -1.0, 0.0, 1.0, 2.0], "stress_GPa": [-7.76, -3.63, 0.0, 3.2, 6.02], "volume_change_per_unit_strain": 1.36, "band_gap_eV": [6.792, 6.671, 6.554, 6.392, 6.232], "rise_of_the_valence_top_beyond_its_mean_slope_meV": [51, 29, 0, 15, 28], "charge_+1": {"plane": ["(0 0 1)", "(0 0 1)", null, "(1 0 0)", "(1 0 0)"], "change_in_formation_energy_meV": [224, 117, 0, -152, -307], "the_same_at_the_conduction_band_meV": [462, 234, 0, -314, -630], "mean_distance_from_Na_to_its_5_nearest_O_Å": [2.181, 2.189, 2.197, 2.217, 2.235], "mean_distance_from_an_empty_site_of_O_to_its_neighbours_Å": [2.255, 2.27, 2.285, 2.299, 2.313]}, "charge_0": {"plane": ["(0 0 1)", "(0 0 1)", null, "(1 0 0)", "(1 0 0)"], "change_in_formation_energy_meV": [125, 65, 0, -129, -261], "mean_distance_from_Na_to_its_5_nearest_O_Å": [2.197, 2.205, 2.213, 2.233, 2.253], "mean_distance_from_an_empty_site_of_O_to_its_neighbours_Å": [2.163, 2.177, 2.192, 2.206, 2.22]}, "charge_-1": {"plane": ["(0 0 1)", "(0 0 1)", null, "(1 0 0)", "(1 0 0)"], "change_in_formation_energy_meV": [121, 62, 0, -153, -312], "mean_distance_from_Na_to_its_5_nearest_O_Å": [2.209, 2.217, 2.225, 2.246, 2.266], "mean_distance_from_an_empty_site_of_O_to_its_neighbours_Å": [2.076, 2.09, 2.103, 2.117, 2.131]}, "(+1/0)_above_the_valence_band_eV": [3.039, 3.086, 3.138, 3.16, 3.184], "(0/-1)_above_the_valence_band_eV": [4.424, 4.424, 4.428, 4.404, 4.377]}, "uniaxial_stress_along_[1 1 0]_unless_another_is_named": {"strain_%": [-1.0, 0.0, 1.0], "stress_GPa": [-3.36, 0.0, 3.15], "volume_change_per_unit_strain": 0.65, "band_gap_eV": [6.59, 6.554, 6.438], "rise_of_the_valence_top_beyond_its_mean_slope_meV": [33, 0, 45], "charge_+1": {"direction": ["[1 1 0]", null, "[0 1 1]"], "change_in_formation_energy_meV": [73, 0, -37], "the_same_at_the_conduction_band_meV": [108, 0, -153], "mean_distance_from_Na_to_its_5_nearest_O_Å": [2.193, 2.197, 2.206], "mean_distance_from_an_empty_site_of_O_to_its_neighbours_Å": [2.278, 2.285, 2.292]}, "charge_0": {"direction": ["[1 1 0]", null, "[0 1 1]"], "change_in_formation_energy_meV": [30, 0, -63], "mean_distance_from_Na_to_its_5_nearest_O_Å": [2.209, 2.213, 2.223], "mean_distance_from_an_empty_site_of_O_to_its_neighbours_Å": [2.185, 2.192, 2.199]}, "charge_-1": {"direction": ["[1 1 0]", null, "[0 1 1]"], "change_in_formation_energy_meV": [11, 0, -112], "mean_distance_from_Na_to_its_5_nearest_O_Å": [2.221, 2.225, 2.235], "mean_distance_from_an_empty_site_of_O_to_its_neighbours_Å": [2.097, 2.103, 2.11]}, "(+1/0)_above_the_valence_band_eV": [3.095, 3.138, 3.112], "(0/-1)_above_the_valence_band_eV": [4.408, 4.428, 4.379]}}, "run_times": ["HSE06 relaxation and search for lower states of the perfect supercell, in the DFT code (160 atoms): 27 s on one H100.", "HSE06 relaxation and search for lower states, in the DFT code, 3 runs (159 atoms): 28 to 38 s each on one H100.", "HSE06 relaxations and searches for lower states under strain of the perfect supercell, in the DFT code, 2 runs (160 atoms): 40 to 42 s each on one H100.", "HSE06 relaxations and searches for lower states under strain of the perfect supercell, in the DFT code, 3 runs (160 atoms): 38 to 85 s each on one H200.", "HSE06 relaxations and searches for lower states under strain, in the DFT code, 3 runs (159 atoms): 162 to 169 s each on one H100.", "DD-r²SCAN relaxation and search for lower states of the perfect supercell, in the DFT code (160 atoms): 33 s on one H200.", "DD-r²SCAN relaxation and search for lower states, in the DFT code, 3 runs (159 atoms): 38 to 53 s each on one H100.", "r²SCAN relaxation and search for lower states of the perfect supercell, in the DFT code (160 atoms): 104 s on 8 vCPUs (AMD EPYC).", "r²SCAN relaxation and search for lower states, in the DFT code, 3 runs (159 atoms): 123 to 585 s each on 8 vCPUs (Intel Xeon)."]}